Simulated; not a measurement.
{"formula": "BaMn3Ge2", "space_group": "P6_3/mmc", "property": "magnetic ground state among collinear orders", "method": {"name": "r²SCAN", "program": "dft", "known_error": "On metals of V to Ni other than oxides and halides in our tests, it told rightly whether a magnet has a net moment or is an antiferromagnet in 82 of 96, made strong magnets' net moments 14% too large on average, and gave moments to 13 of 22 that have no magnetic order. Its competing phases and elements may have used any of our builds. Put on one zero, their energies agreed within 0.13 meV per atom in nine of ten, but about one magnetic run in fifty ended in another state."}, "notes": ["The moments are spins alone, and a site's is that within a sphere whose radius is about 0.4 of its atom's shortest bond.", "A label such as Mn1 counts that element's sites, in the structure's order.", "The polarisation is averaged over about 0.1 eV.", "Moments that are too large can reverse the polarisation's sign, as they do in iron.", "In our tests r²SCAN made most magnetic metals' net moments too large, a few by over half. A weak moment can be several times too large, and even a large one may not be real.", "r²SCAN's large moments on Mn made several metals' volumes over 5% too large in our tests."], "caution": "Some of these results are doubtful; see the notes after them.", "structure": {"cell": {"a": 4.349, "c": 15.722}, "sites": [["Ba", "2b", 0, 0, 0.25], ["Mn", "2a", 0, 0, 0], ["Mn", "4f", "1/3", "2/3", 0.0651], ["Ge", "4f", "1/3", "2/3", 0.6032]], "relaxed_in": "r²SCAN", "starting_structure": "a guess, made by putting other elements into a known structure and scaling its cell"}, "values": {"magnetic_order": "ferrimagnetic", "kind_of_order_is_decided_in_this_method": false, "net_moment_μB_per_formula_unit": 3.63, "magnetisation_T": 0.33, "site_moments_μB": {"Mn1": -3.99, "Mn2": 3.74, "Ge": -0.1}, "spin_polarisation_at_fermi_level_percent": 13, "list_of_orders": [{"order": "spins opposed in all of the Mn1–Mn2 pairs at 2.73 Å, all of the Mn2–Mn2 pairs at 5.66 Å and none of the Mn1–Mn2 pairs at 7.17 Å", "energy_meV_per_magnetic_atom": -175}, {"order": "the ground state's order (spins opposed in all of the Mn1–Mn2 pairs at 2.73 Å, none of the Mn2–Mn2 pairs at 5.66 Å and all of the Mn1–Mn2 pairs at 7.17 Å)", "energy_meV_per_magnetic_atom": -173}, {"order": "spins opposed in 3/4 of the Mn1–Mn2 pairs at 2.73 Å, half of the Mn2–Mn2 pairs at 5.66 Å and 3/4 of the Mn1–Mn2 pairs at 7.17 Å", "energy_meV_per_magnetic_atom": -153}, {"order": "parallel spins", "energy_meV_per_magnetic_atom": 0}]}, "ground_state": {"method": "r²SCAN", "program": "dft", "energy_above_hull_meV_per_atom": 38}, "notes_on_the_results": {"notes": ["By their coarse meshes of k-points, the list's energies can be several meV off.", "The magnetic order is undecided, since the lowest states are too close to rank with confidence. One of them has opposed spins and no net moment, and the values are for another. Spins are opposed in all of the Mn1–Mn2 pairs at 2.71 Å and in none of the Mn2–Mn2 pairs at 3.24 Å.", "This is the lowest state found from 17 collinear starts. The list's distances and energies, per Mn, are from rougher runs with fewer k-points, on the structure relaxed from parallel spins. With the two compared states relaxed and with the full k-points, this state lies 185 meV per Mn below parallel spins. The list leaves out further states, from −153 up."]}}